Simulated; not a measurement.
{"formula": "LaAgSe2", "space_group": "P2_12_12_1", "property": "band gap", "method": {"name": "HSE06, without phonons or spin–orbit coupling, but for the values that name the coupling", "program": "dft", "known_error": "In our tests on 80 compounds of Cu or Ag, HSE06 missed the measured gap by 0.35 eV on average, and was usually too narrow."}, "structure": {"cell": {"a": 4.542, "b": 6.735, "c": 14.241}, "sites": [["Ag", "4a", 0.0404, 0.1848, 0.126], ["La", "4a", 0.2469, 0.8163, 0.8746], ["Se", "4a", 0.2435, 0.4901, 0.0188], ["Se", "4a", 0.2474, 0.8778, 0.2277]], "relaxed_in": "r²SCAN+rVV10", "starting_structure": "a guess, made by putting other elements into another crystal's structure, and relaxing or resizing it with learned potentials"}, "values": {"band_gap_eV": 2.38, "gap_type": "direct", "valence_top_at": "Γ", "conduction_bottom_at": "Γ", "least_direct_gap_eV": 2.38, "band_gap_with_spin_orbit_eV": 2.37}, "ground_state": {"method": "r²SCAN+rVV10", "program": "dft", "energy_above_hull_meV_per_atom": 70, "band_gap_eV": 1.96, "magnetic_order": "none"}, "notes_on_the_results": {"notes": ["The gap with spin–orbit coupling is HSE06's, less the 0.01 eV that the coupling takes from the gap in r²SCAN on this structure.", "The remaining notes are on the crystal's structure and ground state.", "Another structure of this formula, one built by analogy with a form of LaCuSe₂, in space group P2_1/c, lies 70 meV per atom below the crystal."]}, "run_times": {"this_property": ["HSE06 single point with band energies (16 atoms, 30 k-points, bands at 7 k-points): 75 s on 16 vCPUs (Intel Xeon).", "r²SCAN single point, 2 runs (16 atoms): 23 s (24 k-points) and 58 s (100 k-points) on 4 vCPUs (Intel Xeon).", "r²SCAN single point with band energies (16 atoms, 24 k-points, bands at 72 k-points): 32 s on 16 vCPUs (Intel Xeon).", "r²SCAN single point with band energies (16 atoms, 24 k-points, bands at 6 k-points): 22 s on 4 vCPUs (Intel Xeon).", "r²SCAN+SOC single point with band energies (16 atoms, 24 k-points, with a search for the band edges over many further k-points): 4.9 min on 16 vCPUs (Intel Xeon).", "Together these used 1.9 vCPU-hours.", "Of these, the runs added for a study of the band edges with spin–orbit coupling (methods run: r²SCAN, r²SCAN+SOC) used 93 vCPU-minutes.", "A calculation may also rest on runs that weren't added for it."]}}